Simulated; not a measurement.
{"material": "C2/c Y₂GeO₅(20-1) on Cmce P(010)", "family": "junctions of semiconductors and insulators", "design": {"substrate": "P", "film": "Y2GeO5", "fit": 1}, "method": "One abrupt interface between two stoichiometric slabs in vacuum, at 0 K, with the film strained to the substrate. Indices are on the axes of each space group's standard setting. Each crystal was relaxed beforehand in r²SCAN+rVV10 in VASP. The learned potential PET-MAD ranked its faces and endings, and with D3 chose the arrangement, and but for magnetic metals and some other magnets set the film's thinning and inner displacements and each slab's far face, which DFT holds as they are. r²SCAN+rVV10 in our DFT code (PAW, 480 eV, dipole correction) relaxed up to 6 Å on each side of the interface, and the same atoms of each slab alone, for up to three pairs of endings. The values are those of the pair with the highest work of separation less the cost of its two cuts, which is the potential's less what the bare slabs gain in DFT. Band edges are those of the unstrained bulk crystals in HSE06, plus any spin–orbit shift from r²SCAN in VASP, lined up by the atoms' potentials in each slab's middle, and followed to the interface along any field there.", "check_against_measurements": {"summary": "The valence offsets were compared with published measurements on 103 pairs, whatever face was measured, and the conduction offsets on 40, many of them derived from measured gaps. They were 0.91 and 0.93 eV off (root mean square). Half of the valence offsets were within 0.38 eV, but 19 missed by over 1 eV, and the worst by 3.9 eV. Sorted afterwards, those with a face that is said to be made neutral by a partly filled plane, or with a warning of a field, did no better than predicting no change, and those with a gap of over 6 eV were about 1.2 eV off. The work and the dipole are unchecked. About a fifth of the library was added after this comparison: most of its magnets, ordered alloys and semimetals, every crystal of over 24 atoms, and those with Pr, Nd or a noble gas.", "properties": {"valence offset": {"bar": "missed, with a mean error in a change of 0.92 eV, against a bar of 0.35 and 1.76 for predicting no change", "least_change_taken_as_resolved": "0.95 eV"}, "conduction offset": {"bar": "missed, with a mean error in a change of 0.70 eV, against a bar of 0.35 and 1.42 for predicting no change", "least_change_taken_as_resolved": "0.95 eV"}}}, "known_limit": "Our DFT code often warns that a k-mesh, which is shifted off Γ, lacks the crystal's symmetry. For 107 bulk crystals with that warning, the HSE06 gaps were within 0.1 eV of VASP's. Its effect on the slabs is untested.", "warnings": ["Only those faces of Y₂GeO₅ that have small cells were tried, so it may have one of lower energy.", "Nothing tests how far the two crystals would react in time, or whether this interface could be grown. Other faces, endings or oxygen contents can give very different values."], "caution": "Some of these results are doubtful; see the notes after them.", "substrate": {"formula": "P", "space_group": "Cmce", "lattice_lengths_A": [3.287, 10.659, 4.484], "face": "(010)", "cells_in_the_ending": 1, "outer_planes_before_relaxing": "P₂, P₂ at 2.1 Å", "hse06_gap_eV": 0.39, "r2scan_rvv10_gap_without_spin_orbit_coupling_eV": 0.01, "spin_orbit_coupling_included": false, "bare_ionisation_energy_eV": 4.66, "bare_electron_affinity_eV": 4.27}, "film": {"formula": "Y2GeO5", "space_group": "C2/c", "lattice_lengths_A": [14.874, 6.804, 10.409], "face": "(20-1)", "cells_in_the_ending": 1, "outer_planes_before_relaxing": "O, YO at 1.2 Å, YGeO at 1.5 Å, O₂ at 1.8 Å", "on_the_relaxed_bare_face": "each element's outermost atom lies at a depth of 0.0 Å for O, 1.1 Å for Y and 1.2 Å for Ge", "note": "The lattice lengths are the unstrained crystal's, and the bare levels the strained film's.", "hse06_gap_eV": 5.86, "r2scan_rvv10_gap_without_spin_orbit_coupling_eV": 4.73, "spin_orbit_coupling_included": true, "bare_ionisation_energy_eV": 7.46, "bare_electron_affinity_eV": 1.6}, "fit": "1 cell of Y₂GeO₅(20-1) on 4 of P(010), with [010] along [100], in 59.0 Å² and 160 atoms; the film is strained by −0.9% and −3.4% in the plane and +1.5% along its normal", "values": {"valence_offset_eV": -4.18, "conduction_offset_eV": 1.29, "work_of_separation_J_per_m2": 0.29, "shortest_distance_across_A": 1.71, "interface_dipole_eV": -1.38, "alignment": "straddling (type I), with the lower conduction edge in P and the higher valence edge in P"}, "standard_errors": {}, "definitions": {"valence_offset_eV": "The film's valence edge less the substrate's.", "conduction_offset_eV": "The film's conduction edge less the substrate's.", "work_of_separation_J_per_m2": "The energy to part the interface into two relaxed slabs, with the film still strained.", "shortest_distance_across_A": "The shortest distance between an atom of the substrate and one of the film.", "interface_dipole_eV": "How far joining raises the film's levels against the substrate's, from where a common vacuum level puts them."}, "search": ["the learned potential PET-MAD, with D3's dispersion, relaxed 32 placings, and has a work of separation of 0.45 J/m² for this one", "P ends, before relaxing and in one cell of its face, in P₂, P₂ at 2.1 Å", "Y₂GeO₅ ends, before relaxing and in one cell of its face, in O, YO at 1.2 Å, YGeO at 1.5 Å, O₂ at 1.8 Å"], "other_endings": [], "bonding": "shortest distance across 1.71 Å (O–P, the film's atom first); contacts within 1.17 times their covalent radii and 0.7 Å of both atoms' shortest: O–P 1.7 per nm² at 1.71 Å, Y–P 3.4 per nm² at 3.14–3.18 Å", "structure": {"cell_A": [[-6.574, 0.0, 0.0], [-3.287, -8.967, 0.0], [0.0, 0.0, 57.6]], "symbols": "P P P P P P P P P P P P P P P P P P P P P P P P P P P P P P P P P P P P P P P P P P P P P P P P P P P P P P P P P P P P P P P P P P P P P P P P P P P P P P P P O O Y O Y Ge O O O O Ge Y O Y O O O O Y O Y Ge O O O O Ge Y O Y O O O O Y O Y Ge O O O O Ge Y O Y O O O O Y O Y Ge O O O O Ge Y O Y O O O O Y O Y Ge O O O O Ge Y O Y O O", "substrate_atoms": 80, "positions_from_the_learned_potential_A": [[-4.94, -2.59, 7.14], [-6.58, -4.05, 7.14], [-4.94, -1.81, 9.23], [-6.58, -0.35, 9.23], [-6.57, -2.63, 12.45], [-4.93, -4.1, 12.45], [-6.57, -1.85, 14.56], [-4.93, -0.39, 14.56], [-4.93, -2.63, 17.78], [-6.57, -4.1, 17.78], [-4.93, -1.85, 19.89], [-6.57, -0.39, 19.89], [-6.57, -2.63, 23.11], [-4.93, -4.1, 23.11], [-6.57, -1.85, 25.22], [-4.93, -0.39, 25.22], [-4.95, -2.7, 28.5], [-6.57, -4.17, 28.5], [-4.97, -1.77, 30.55], [-6.62, -0.33, 30.45], [-1.65, -2.59, 7.14], [-3.3, -4.05, 7.14], [-1.65, -1.81, 9.23], [-3.3, -0.35, 9.23], [-3.29, -2.63, 12.45], [-1.64, -4.1, 12.45], [-3.29, -1.85, 14.56], [-1.64, -0.39, 14.56], [-1.64, -2.63, 17.78], [-3.29, -4.1, 17.78], [-1.64, -1.85, 19.89], [-3.29, -0.39, 19.89], [-3.29, -2.63, 23.11], [-1.64, -4.1, 23.11], [-3.29, -1.85, 25.22], [-1.64, -0.39, 25.22], [-1.63, -2.71, 28.43], [-3.29, -4.14, 28.52], [-1.61, -1.89, 30.49], [-3.24, -0.42, 30.41], [-4.94, -7.07, 7.14], [-6.58, -8.53, 7.14], [-4.94, -6.29, 9.23], [-6.58, -4.83, 9.23], [-6.57, -7.11, 12.45], [-4.93, -8.58, 12.45], [-6.57, -6.34, 14.56], [-4.93, -4.87, 14.56], [-4.93, -7.11, 17.78], [-6.57, -8.58, 17.78], [-4.93, -6.34, 19.89], [-6.57, -4.87, 19.89], [-6.57, -7.11, 23.11], [-4.93, -8.58, 23.11], [-6.57, -6.34, 25.22], [-4.93, -4.87, 25.22], [-4.94, -7.13, 28.35], [-6.58, -8.63, 28.31], [-5.02, -6.51, 30.52], [-6.58, -4.92, 30.63], [-8.23, -7.07, 7.14], [-3.3, -8.53, 7.14], [-8.23, -6.29, 9.23], [-3.3, -4.83, 9.23], [-3.29, -7.11, 12.45], [-8.22, -8.58, 12.45], [-3.29, -6.34, 14.56], [-8.22, -4.87, 14.56], [-8.22, -7.11, 17.78], [-3.29, -8.58, 17.78], [-8.22, -6.34, 19.89], [-3.29, -4.87, 19.89], [-3.29, -7.11, 23.11], [-8.22, -8.58, 23.11], [-3.29, -6.34, 25.22], [-8.22, -4.87, 25.22], [-8.2, -7.13, 28.39], [-3.28, -8.58, 28.34], [-8.13, -6.51, 30.57], [-3.27, -5.18, 30.49], [-7.87, -6.1, 50.46], [-3.96, -1.06, 49.71], [-6.05, -1.63, 49.37], [-9.35, -8.34, 49.32], [-7.25, -7.85, 49.19], [-8.34, -4.97, 49.28], [-5.21, -6.97, 48.82], [-7.3, -3.51, 49.31], [-1.2, -0.84, 48.21], [-7.69, -5.76, 47.78], [-4.06, -8.1, 48.16], [-5.54, -4.86, 48.14], [-3.34, -4.38, 48.74], [-2.97, -2.11, 48.09], [-5.17, -2.63, 47.69], [-6.79, -8.92, 47.18], [-3.48, -7.55, 46.63], [-4.97, -4.98, 46.09], [-2.66, -5.51, 45.94], [-2.99, -2.95, 45.8], [-5.23, -2.75, 45.47], [-6.96, -8.52, 45.51], [-7.15, -1.62, 45.29], [-7.72, -7.0, 45.11], [-7.56, -4.35, 44.87], [-4.7, -0.71, 44.72], [-1.68, -2.76, 44.6], [-3.38, -8.53, 44.58], [-5.61, -8.34, 44.39], [-5.91, -5.83, 44.24], [-3.63, -6.31, 44.04], [-5.31, -3.72, 43.46], [-2.03, -2.31, 42.97], [-3.63, -8.68, 42.39], [-2.62, -0.19, 42.19], [-5.62, -6.65, 42.04], [-3.38, -6.46, 41.85], [-4.97, -3.26, 41.84], [-8.0, -5.31, 41.7], [-4.27, -1.68, 41.56], [-7.65, -8.04, 41.18], [-3.93, -4.41, 41.03], [-6.95, -6.46, 40.91], [-1.97, -3.26, 40.89], [-6.31, -3.07, 40.7], [-6.01, -0.56, 40.55], [-1.71, -1.04, 40.35], [-3.32, -7.41, 39.78], [-6.6, -6.0, 39.28], [-1.71, -3.41, 38.7], [-6.01, -3.89, 38.51], [-6.3, -1.37, 38.36], [-1.96, -1.19, 38.16], [-3.66, -6.96, 38.15], [-3.92, -0.04, 38.01], [-4.42, -5.41, 37.78], [-4.26, -2.76, 37.51], [-4.69, -8.11, 37.31], [-4.97, -1.18, 37.24], [-6.64, -6.95, 37.23], [-8.87, -6.72, 37.03], [-2.62, -4.24, 36.9], [-6.92, -4.69, 36.62], [-2.04, -2.15, 36.1], [-5.38, -0.71, 35.63], [-6.9, -7.05, 35.01], [-9.24, -7.56, 34.84], [-2.32, -5.14, 34.56], [-6.61, -4.85, 34.54], [-1.72, -1.67, 34.47], [-4.68, -3.62, 34.29], [-0.99, -0.09, 34.16], [-4.65, -6.25, 33.67], [-7.19, -2.82, 33.75], [-3.68, -4.8, 33.54], [-5.32, -1.54, 33.55], [-3.14, -1.36, 33.5], [-6.13, -8.08, 33.2], [-8.28, -8.39, 33.14], [-3.26, -4.33, 31.85]], "relaxed_positions_A": [[-4.94, -2.59, 7.14], [-6.58, -4.05, 7.14], [-4.94, -1.81, 9.23], [-6.58, -0.35, 9.23], [-6.57, -2.63, 12.45], [-4.93, -4.1, 12.45], [-6.57, -1.85, 14.56], [-4.93, -0.39, 14.56], [-4.93, -2.63, 17.78], [-6.57, -4.1, 17.78], [-4.93, -1.85, 19.89], [-6.57, -0.39, 19.89], [-6.57, -2.63, 23.11], [-4.93, -4.1, 23.11], [-6.57, -1.85, 25.22], [-4.93, -0.39, 25.22], [-4.81, -2.59, 28.45], [-6.5, -4.01, 28.43], [-4.87, -1.84, 30.65], [-6.54, -0.4, 30.57], [-1.65, -2.59, 7.14], [-3.3, -4.05, 7.14], [-1.65, -1.81, 9.23], [-3.3, -0.35, 9.23], [-3.29, -2.63, 12.45], [-1.64, -4.1, 12.45], [-3.29, -1.85, 14.56], [-1.64, -0.39, 14.56], [-1.64, -2.63, 17.78], [-3.29, -4.1, 17.78], [-1.64, -1.85, 19.89], [-3.29, -0.39, 19.89], [-3.29, -2.63, 23.11], [-1.64, -4.1, 23.11], [-3.29, -1.85, 25.22], [-1.64, -0.39, 25.22], [-1.63, -2.6, 28.41], [-3.24, -4.08, 28.27], [-1.59, -1.9, 30.58], [-3.2, -0.39, 30.62], [-4.94, -7.07, 7.14], [-6.58, -8.53, 7.14], [-4.94, -6.29, 9.23], [-6.58, -4.83, 9.23], [-6.57, -7.11, 12.45], [-4.93, -8.58, 12.45], [-6.57, -6.34, 14.56], [-4.93, -4.87, 14.56], [-4.93, -7.11, 17.78], [-6.57, -8.58, 17.78], [-4.93, -6.34, 19.89], [-6.57, -4.87, 19.89], [-6.57, -7.11, 23.11], [-4.93, -8.58, 23.11], [-6.57, -6.34, 25.22], [-4.93, -4.87, 25.22], [-4.85, -7.03, 28.58], [-6.51, -8.51, 28.52], [-4.87, -6.22, 30.68], [-6.5, -4.76, 30.57], [-8.23, -7.07, 7.14], [-3.3, -8.53, 7.14], [-8.23, -6.29, 9.23], [-3.3, -4.83, 9.23], [-3.29, -7.11, 12.45], [-8.22, -8.58, 12.45], [-3.29, -6.34, 14.56], [-8.22, -4.87, 14.56], [-8.22, -7.11, 17.78], [-3.29, -8.58, 17.78], [-8.22, -6.34, 19.89], [-3.29, -4.87, 19.89], [-3.29, -7.11, 23.11], [-8.22, -8.58, 23.11], [-3.29, -6.34, 25.22], [-8.22, -4.87, 25.22], [-8.15, -7.03, 28.55], [-3.22, -8.5, 28.48], [-8.12, -6.24, 30.65], [-3.2, -4.71, 30.75], [-7.98, -6.15, 50.77], [-4.07, -1.11, 50.01], [-6.16, -1.68, 49.67], [-9.46, -8.39, 49.63], [-7.37, -7.9, 49.5], [-8.46, -5.01, 49.59], [-5.32, -7.01, 49.13], [-7.41, -3.56, 49.62], [-1.31, -0.89, 48.52], [-7.81, -5.81, 48.09], [-4.17, -8.15, 48.47], [-5.65, -4.91, 48.44], [-3.45, -4.42, 49.05], [-3.08, -2.16, 48.4], [-5.28, -2.68, 48.0], [-6.9, -8.97, 47.49], [-3.59, -7.6, 46.94], [-5.09, -5.03, 46.4], [-2.78, -5.56, 46.24], [-3.1, -3.0, 46.11], [-5.34, -2.79, 45.78], [-7.07, -8.57, 45.82], [-7.26, -1.67, 45.6], [-7.84, -7.05, 45.42], [-7.67, -4.4, 45.17], [-4.82, -0.76, 45.03], [-1.79, -2.81, 44.9], [-3.49, -8.58, 44.89], [-5.72, -8.39, 44.7], [-6.02, -5.88, 44.55], [-3.74, -6.36, 44.35], [-5.42, -3.77, 43.77], [-2.14, -2.35, 43.28], [-3.74, -8.73, 42.7], [-2.73, -0.24, 42.5], [-5.73, -6.7, 42.35], [-3.49, -6.51, 42.16], [-5.09, -3.31, 42.14], [-8.11, -5.36, 42.01], [-4.39, -1.73, 41.87], [-7.76, -8.09, 41.49], [-4.04, -4.46, 41.34], [-7.06, -6.51, 41.21], [-2.08, -3.31, 41.2], [-6.42, -3.12, 41.01], [-6.12, -0.6, 40.86], [-1.83, -1.08, 40.66], [-3.43, -7.46, 40.08], [-6.71, -6.05, 39.59], [-1.82, -3.46, 39.01], [-6.12, -3.94, 38.81], [-6.41, -1.42, 38.66], [-2.08, -1.23, 38.47], [-3.77, -7.0, 38.46], [-4.03, -0.08, 38.32], [-4.52, -5.45, 38.13], [-4.39, -2.81, 37.82], [-4.81, -8.15, 37.64], [-5.09, -1.22, 37.52], [-6.76, -7.0, 37.5], [-8.98, -6.78, 37.38], [-2.75, -4.28, 37.2], [-7.01, -4.73, 36.95], [-2.17, -2.17, 36.4], [-5.5, -0.75, 35.92], [-7.06, -7.08, 35.31], [-9.38, -7.6, 35.15], [-2.52, -5.17, 35.07], [-6.78, -4.86, 34.84], [-1.87, -1.69, 34.76], [-4.87, -3.64, 34.49], [-1.11, -0.12, 34.45], [-4.81, -6.29, 34.07], [-7.34, -2.84, 34.06], [-3.8, -4.86, 33.9], [-5.47, -1.54, 33.77], [-3.29, -1.34, 33.82], [-6.26, -8.08, 33.47], [-8.41, -8.38, 33.42], [-2.91, -4.62, 32.44]], "largest_force_eV_per_A": 0.072}, "notes_on_the_results": {"warnings": ["r²SCAN all but closes P's gap, so its edges are less sure."]}, "run_times": ["structure search with the learned potential PET-MAD and D3 (160 atoms): 593 s on 16 vCPUs (AMD EPYC).", "r²SCAN+rVV10 potentials and edges of a bulk crystal in our DFT code, 2 runs (4 to 32 atoms): 6 to 24 s each on 16 vCPUs (AMD EPYC, Intel Xeon).", "HSE06 band edges of a bulk crystal in our DFT code (4 atoms): 7 s on 16 vCPUs (AMD EPYC).", "HSE06 band edges of a bulk crystal in our DFT code (32 atoms): 8 s on 60 vCPUs (AMD EPYC).", "r²SCAN+rVV10 relaxation of a slab in our DFT code, 4 runs (80 to 160 atoms): 64 to 1,518 s each on 16 vCPUs (AMD EPYC).", "r²SCAN+rVV10 single point of a slab in our DFT code, 3 runs (80 to 160 atoms): 45 to 630 s each on 16 vCPUs (AMD EPYC)."]}